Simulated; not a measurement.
{"property": "segregation of a dopant, solute or vacancy to a planar fault", "host": "GaAs", "host_structure": "zinc-blende", "fault": "intrinsic stacking fault on (1 1 1)", "guest": "Cd on a site of Ga, at a charge of −1", "series": ["Guests on sites of Ga at the intrinsic stacking fault on (1 1 1) in zinc-blende GaAs"], "definition": "A segregation energy is that of the cell with the guest at a site, less that with it at the reference, 12.7 Å from the fault's middle. A negative one means that the fault binds the guest. The cell has a uniform background of opposite charge, and no free carriers. The record is for this charge alone, which needn't be the stable one. The fault is polar: in r²SCAN an electron's potential energy steps by +0.002 eV across it, as the height rises towards the cation face. So a negative guest lies 0.002 eV higher anywhere above the fault, until free carriers screen the step. Its energies are shifted to count from the crystal on the other side, with the repeated cell's own field taken out. Every method takes r²SCAN's step, so they agree more than they otherwise would. ", "method": "r²SCAN in VASP 6.6.1, with plane waves and PAW, in a fixed periodic cell of 192 sites, in which the faults lie 26 Å apart and the guest 13.9 Å from its images. The learned potential PET-MAD, which knows no charge, relaxed 20 starts, with the guest or its neighbours pushed off each site. r²SCAN relaxed every atom, from each ideal site, shaken and without symmetry. It took the PAW files As, Ga and Cd, and our own optimiser moved the atoms. Any Bader charges are critic2's, on VASP's grid, and any moments are within the PAW spheres. The plane waves had a cutoff of 350 eV, with Gaussian smearing of 0.01 eV, and energies are taken to zero width. The k-mesh was 2×2×1, shifted off Γ. Each final structure was run with and without spin, unless it had closed shells and a gap of over 0.4 eV, and the lower state kept. HSE06 and PBEsol repeated the main sites as single points on r²SCAN's structures, at 350 and 350 eV. The structures were scaled by 1.002 for PBEsol, which brings the pure host to that functional's own volume. HSE06 began from r²SCAN's spin, at the one k-point (¼, ¼, ¼) and with a coarser grid for the orbitals, and its energies add r²SCAN's change from those to its own mesh and grid. There is no spin–orbit coupling, and no vibration or temperature. Neighbours are listed out to 3.00 Å, or to 1.22 times the nearest one's distance if that is more. The clean fault's and the perfect crystal's values are from smaller cells, with their own meshes and cutoffs. VASP's warning BRMIX is harmless where it comes from starting a charged cell with neutral atoms' densities.", "known_errors": "No segregation energy has been checked against a measurement. Wider or longer cells moved ten guests' energies by 0.003 eV (3%) on average, and at most by 0.019. A search with about three times the starts, and harder shakes, changed one of 32 cases drawn at random by over 0.01 eV: an interstitial H, by 0.08. None of those guests had a lone pair. Any checks and tests that are quoted were made in another program, our DFT code, on like cells. On 33 cases in semiconductors, the two programs' segregation energies differed on average by 0.005 eV (2%) in r²SCAN and 0.004 (2%) in HSE06, and at most by 0.04 of 1.5 eV.", "segregation_energy_on_the_site_nearest_the_fault's_middle_eV": {"r2SCAN": -0.035, "HSE06": -0.034, "PBEsol": -0.021}, "agreement": "The methods agree on the sign. They span 0.014, or 47% of their mean size.", "sites": [{"height_ang": 0.41, "segregation_energy_eV": {"r2SCAN": -0.035, "HSE06": -0.034, "PBEsol": -0.021}, "r2SCAN": {"without_the_guest": {"stacking": "hexagonal", "neighbours_ang": "3 As at 2.459, 1 As at 2.467"}, "neighbours_ang": "4 As at 2.587", "move_off_the_site_ang": 0.02, "bader_charge_e": 0.5, "gap_on_a_mesh_that_misses_the_band_edges_eV": 1.56}}, {"height_ang": -2.88, "segregation_energy_eV": {"r2SCAN": -0.024, "HSE06": -0.025, "PBEsol": -0.016}, "r2SCAN": {"without_the_guest": {"stacking": "hexagonal", "neighbours_ang": "3 As at 2.458, 1 As at 2.467"}, "neighbours_ang": "3 As at 2.580, 1 As at 2.587", "move_off_the_site_ang": 0.0, "bader_charge_e": 0.5, "gap_on_a_mesh_that_misses_the_band_edges_eV": 1.58}}, {"height_ang": 3.7, "segregation_energy_eV": {"r2SCAN": -0.003}, "r2SCAN": {"without_the_guest": {"stacking": "cubic", "neighbours_ang": "4 As at 2.457"}, "neighbours_ang": "4 As at 2.582", "move_off_the_site_ang": 0.0, "bader_charge_e": 0.5, "gap_on_a_mesh_that_misses_the_band_edges_eV": 1.57}}, {"height_ang": 10.25, "segregation_energy_eV": {"r2SCAN": 0.002}, "r2SCAN": {"without_the_guest": {"stacking": "cubic", "neighbours_ang": "4 As at 2.456"}, "neighbours_ang": "4 As at 2.578", "move_off_the_site_ang": 0.01, "bader_charge_e": 0.5, "gap_on_a_mesh_that_misses_the_band_edges_eV": 1.62}}, {"height_ang": -12.71, "role": "the reference", "stands_at_eV": 0.0, "r2SCAN": {"without_the_guest": {"stacking": "cubic", "neighbours_ang": "4 As at 2.456"}, "neighbours_ang": "4 As at 2.578", "move_off_the_site_ang": 0.0, "bader_charge_e": 0.5, "gap_on_a_mesh_that_misses_the_band_edges_eV": 1.63}}], "clean_fault_r2SCAN": {"energy_mJ_per_m2": 51.6, "expansion_along_the_normal_ang": 0.034, "volume_for_each_site_ang3": 22.84}, "perfect_crystal_r2SCAN": {"space_group": "F-43m (216)", "unstrained_cell_to_which_the_indices_refer": {"a_ang": 5.672, "b_ang": 5.672, "c_ang": 5.672, "alpha": 90.0, "beta": 90.0, "gamma": 90.0}, "bulk_modulus_at_fixed_shape_and_sites_GPa": 74, "unstrained_gap_on_its_own_denser_mesh_eV": 0.98}, "structures_r2SCAN": {"about": "The atoms are those nearest the guest, in Å from it, with z along the fault's normal.", "cell_ang": [[12.032, -6.947, 0.0], [0.0, 13.893, 0.0], [0.0, 0.0, 26.231]], "at_a_height_of_0.41_ang": ["Cd 0.000 0.000 0.000", "As 0.004 0.000 2.586", "As -2.104 -1.217 -0.886", "As 0.004 2.432 -0.885", "As 2.108 -1.215 -0.884", "Ga -4.029 -0.032 -0.036", "Ga -1.986 3.506 -0.036", "Ga -1.994 -1.154 3.307", "Ga -2.040 -3.477 -0.037", "Ga 1.992 3.507 -0.037", "Ga 0.004 2.307 3.308", "Ga 2.046 -3.476 -0.037", "Ga 4.035 -0.032 -0.037", "Ga 2.002 -1.154 3.308", "Ga -2.030 -1.175 -3.310", "Ga 0.004 2.347 -3.310", "Ga 2.037 -1.175 -3.309", "As 0.003 -0.001 -4.098"], "at_the_reference": ["Cd 0.000 0.000 0.000", "As -2.102 1.213 -0.865", "As 2.104 1.211 -0.864", "As 0.002 -2.428 -0.864", "As 0.003 -0.002 2.580", "Ga -1.995 -1.155 3.303", "Ga -4.028 0.025 -0.025", "Ga 0.003 2.305 3.303", "Ga -2.036 3.476 -0.025", "Ga 2.000 -1.155 3.302", "Ga 2.042 3.475 -0.025", "Ga -1.989 -3.506 -0.025", "Ga 4.033 0.026 -0.026", "Ga 1.994 -3.505 -0.025", "Ga -2.036 1.175 -3.281", "Ga 2.040 1.175 -3.280", "Ga 0.002 -2.355 -3.279"]}, "run_times": ["r²SCAN relaxation of the perfect crystal, in VASP (2 atoms): 119 s on 16 vCPUs (AMD EPYC).", "r²SCAN relaxation of a fault, with single points of it and of the perfect crystal, in VASP, 2 runs (16 to 28 atoms): 490 to 1,175 s each on 32 vCPUs (AMD EPYC).", "a search of a guest's sites and forms on the learned potential PET-MAD (192 atoms): 69 s on 16 vCPUs (Intel Xeon).", "r²SCAN runs of the wide cell without a guest, in VASP, 2 runs (192 atoms): 610 to 1,644 s each on 32 vCPUs (AMD EPYC).", "r²SCAN relaxation and single point of a guest at one site, in VASP, 5 runs (192 atoms): 1,285 to 2,636 s each on 32 vCPUs (AMD EPYC, Intel Xeon).", "HSE06 single points on r²SCAN's structures, in VASP, 3 runs (192 atoms): 2,205 to 2,950 s each on 32 vCPUs (AMD EPYC).", "PBEsol search for the perfect crystal's volume, in VASP (2 atoms): 22 s on 16 vCPUs (Intel Xeon).", "PBEsol single points on r²SCAN's structures, in VASP, 3 runs (192 atoms): 240 to 260 s each on 32 vCPUs (AMD EPYC)."]}